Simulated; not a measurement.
{"series": "Selective deposition: TiCl₄ [titanium tetrachloride] on a layer of SiMe₂(NMe₂)₂ [bis(dimethylamino)dimethylsilane] on each surface", "what_changes": "the surface", "about": "These values are gathered from the members' own records, and the series may have further members that aren't given here. A pair of members is compared in the methods that have both. The methods disagree on it if two put it in opposite orders, each by more than any stated margin, and it's otherwise too close to tell if one is within that margin. Signs are counted likewise. A percentage is null where the mean size is within the margin. Agreement between methods doesn't show that they're right.", "quantities": [{"quantity": "the whole precursor's adsorption energy on the full layer, in eV", "methods_and_checks": ["Plane-wave PAW DFT on slabs in the DFT code. Learned potentials proposed the structures, r²SCAN+rVV10 converged them, and any other method is a single point on those. Energies have no zero-point terms. Each member has the fastest of its searched reactions, by transition-state theory at 250 °C and 10 Pa, so the sort can change along the series. A product can fall back until its by-product leaves, or until a further step uses it up, which is assumed to take a second. An H atom that splits off an arriving molecule on a metal is assumed not to return. The layer is one packing in a small periodic cell, on an ideal slab, and a missing molecule repeats in every cell. A real layer has a range of gaps, and boundaries and dirt, and can spread aside to make room. A co-reactant can also change it, as by hydrolysing a silane's remaining ligands. So these numbers don't say whether a real film grows. No barrier in a layer has been checked against a measurement. Forty cases on layers were searched again, from another seed and with twice the effort. In r²SCAN+rVV10, 76 bound states moved by 0.06 eV on average (5% of the binding), and three were lower by 0.2 to 0.9 eV. 126 reactions' tops moved by 0.15 eV (13% of their mean distance from the gas's level): 12 were lower by 0.2 to 1.3 eV, and 14 higher by 0.2 to 1.0. So the fastest rate at 250 °C moved over a hundredfold on 17 of 75 faces. Both searches share their potentials and their rules for sites, and can miss the same path. These are calculated steps on ideal slabs, and no forecast of whether or where a film grows, even where the methods agree. A rule that we built on such steps called 22 of 50 published cases of selective deposition rightly (44%), where always saying “no selectivity” gets 25."], "members": [{"member": "amorphous SiO₂ with 4.1 OH per nm²", "r²SCAN+rVV10": -0.68, "rev-vdW-DF2": -0.39, "optB88-vdW": -0.64, "HSE06-D3(BJ)": -0.65}, {"member": "amorphous TiO₂ with 4.1 OH per nm²", "r²SCAN+rVV10": -0.58, "rev-vdW-DF2": -0.49, "optB88-vdW": -0.74, "HSE06-D3(BJ)": -0.76}, {"member": "bare Ru(0001)", "note": "It binds more strongly beyond a barrier to its entry. It's held by a transfer of charge, with no bond, and so this depends on its coverage.", "r²SCAN+rVV10": -1.0, "rev-vdW-DF2": -0.79, "optB88-vdW": -1.0}, {"member": "bare TiN(100)", "r²SCAN+rVV10": -3.06, "rev-vdW-DF2": -2.52, "optB88-vdW": -2.69}], "agreement": {"margin": 0.1, "all methods": {"on_each_member's_sign": {"agree": 4, "disagree": 0}, "on_each_pair's_order": {"agree": 5, "disagree": 0, "too_close_to_tell": 1}}, "rev-vdW-DF2 against r²SCAN+rVV10": {"on_each_member's_sign": {"agree": 4, "disagree": 0}, "on_each_pair's_order": {"agree": 5, "disagree": 0, "too_close_to_tell": 1}, "mean_difference": 0.282, "mean_absolute_difference_as_percent_of_the_mean_size": 21.2, "mean_absolute_difference_in_changes_between_members_as_percent_of_their_mean_size": 18.4}, "optB88-vdW against r²SCAN+rVV10": {"on_each_member's_sign": {"agree": 4, "disagree": 0}, "on_each_pair's_order": {"agree": 5, "disagree": 0, "too_close_to_tell": 1}, "mean_difference": 0.0625, "mean_absolute_difference_as_percent_of_the_mean_size": 10.7, "mean_absolute_difference_in_changes_between_members_as_percent_of_their_mean_size": 21.0}, "HSE06-D3(BJ) against r²SCAN+rVV10": {"on_each_member's_sign": {"agree": 2, "disagree": 0}, "on_each_pair's_order": {"agree": 0, "disagree": 0, "too_close_to_tell": 1}, "mean_difference": -0.075, "mean_absolute_difference_as_percent_of_the_mean_size": 16.7, "mean_absolute_difference_in_changes_between_members_as_percent_of_their_mean_size": 210.0}}}, {"quantity": "the energy of the fastest reaction's top on the full layer, from the reactants, in eV", "methods_and_checks": ["Plane-wave PAW DFT on slabs in the DFT code. Learned potentials proposed the structures, r²SCAN+rVV10 converged them, and any other method is a single point on those. Energies have no zero-point terms. Each member has the fastest of its searched reactions, by transition-state theory at 250 °C and 10 Pa, so the sort can change along the series. A product can fall back until its by-product leaves, or until a further step uses it up, which is assumed to take a second. An H atom that splits off an arriving molecule on a metal is assumed not to return. The layer is one packing in a small periodic cell, on an ideal slab, and a missing molecule repeats in every cell. A real layer has a range of gaps, and boundaries and dirt, and can spread aside to make room. A co-reactant can also change it, as by hydrolysing a silane's remaining ligands. So these numbers don't say whether a real film grows. No barrier in a layer has been checked against a measurement. Forty cases on layers were searched again, from another seed and with twice the effort. In r²SCAN+rVV10, 76 bound states moved by 0.06 eV on average (5% of the binding), and three were lower by 0.2 to 0.9 eV. 126 reactions' tops moved by 0.15 eV (13% of their mean distance from the gas's level): 12 were lower by 0.2 to 1.3 eV, and 14 higher by 0.2 to 1.0. So the fastest rate at 250 °C moved over a hundredfold on 17 of 75 faces. Both searches share their potentials and their rules for sites, and can miss the same path. These are calculated steps on ideal slabs, and no forecast of whether or where a film grows, even where the methods agree. A rule that we built on such steps called 22 of 50 published cases of selective deposition rightly (44%), where always saying “no selectivity” gets 25."], "members": [{"member": "amorphous SiO₂ with 4.1 OH per nm²", "note": "O–H* + TiCl₄ → O–TiCl₃* + HCl.", "r²SCAN+rVV10": -0.11, "rev-vdW-DF2": 0.15, "optB88-vdW": -0.1, "HSE06-D3(BJ)": -0.02}, {"member": "amorphous TiO₂ with 4.1 OH per nm²", "note": "O–H* + TiCl₄ → O–TiCl₃* + HCl. Its top is a constrained structure, and no saddle. Somewhere on its path other bonds changed too, or an inhibitor was pushed up. Its products apart lie higher still.", "r²SCAN+rVV10": -0.21, "rev-vdW-DF2": -0.15, "optB88-vdW": -0.37, "HSE06-D3(BJ)": -0.4}, {"member": "bare Ru(0001)", "note": "TiCl₄ → TiCl₄*, between the inhibitors. Its top is a constrained structure, and no saddle. Somewhere on its path inhibitors have moved across the face, with no barrier calculated for that. Somewhere on its path other bonds changed too, or an inhibitor was pushed up.", "r²SCAN+rVV10": -0.97, "rev-vdW-DF2": -0.41, "optB88-vdW": -0.62}, {"member": "bare TiN(100)", "note": "TiCl₄ → TiCl₃* + Cl*.", "r²SCAN+rVV10": -2.73, "rev-vdW-DF2": -2.24, "optB88-vdW": -2.43}], "agreement": {"margin": 0.1, "all methods": {"on_each_member's_sign": {"agree": 3, "disagree": 1}, "on_each_pair's_order": {"agree": 5, "disagree": 0, "too_close_to_tell": 1}}, "rev-vdW-DF2 against r²SCAN+rVV10": {"on_each_member's_sign": {"agree": 3, "disagree": 1}, "on_each_pair's_order": {"agree": 5, "disagree": 0, "too_close_to_tell": 1}, "mean_difference": 0.342, "mean_absolute_difference_as_percent_of_the_mean_size": 34.1, "mean_absolute_difference_in_changes_between_members_as_percent_of_their_mean_size": 20.1}, "optB88-vdW against r²SCAN+rVV10": {"on_each_member's_sign": {"agree": 3, "disagree": 0, "too_close_to_tell": 1}, "on_each_pair's_order": {"agree": 5, "disagree": 0, "too_close_to_tell": 1}, "mean_difference": 0.125, "mean_absolute_difference_as_percent_of_the_mean_size": 20.4, "mean_absolute_difference_in_changes_between_members_as_percent_of_their_mean_size": 21.1}, "HSE06-D3(BJ) against r²SCAN+rVV10": {"on_each_member's_sign": {"agree": 1, "disagree": 0, "too_close_to_tell": 1}, "on_each_pair's_order": {"agree": 0, "disagree": 0, "too_close_to_tell": 1}, "mean_difference": -0.05, "mean_absolute_difference_as_percent_of_the_mean_size": 87.5, "mean_absolute_difference_in_changes_between_members_as_percent_of_their_mean_size": null}}}, {"quantity": "the whole precursor's adsorption energy on the layer with one molecule missing, in eV", "methods_and_checks": ["Plane-wave PAW DFT on slabs in the DFT code. Learned potentials proposed the structures, r²SCAN+rVV10 converged them, and any other method is a single point on those. Energies have no zero-point terms. Each member has the fastest of its searched reactions, by transition-state theory at 250 °C and 10 Pa, so the sort can change along the series. A product can fall back until its by-product leaves, or until a further step uses it up, which is assumed to take a second. An H atom that splits off an arriving molecule on a metal is assumed not to return. The layer is one packing in a small periodic cell, on an ideal slab, and a missing molecule repeats in every cell. A real layer has a range of gaps, and boundaries and dirt, and can spread aside to make room. A co-reactant can also change it, as by hydrolysing a silane's remaining ligands. So these numbers don't say whether a real film grows. No barrier in a layer has been checked against a measurement. Forty cases on layers were searched again, from another seed and with twice the effort. In r²SCAN+rVV10, 76 bound states moved by 0.06 eV on average (5% of the binding), and three were lower by 0.2 to 0.9 eV. 126 reactions' tops moved by 0.15 eV (13% of their mean distance from the gas's level): 12 were lower by 0.2 to 1.3 eV, and 14 higher by 0.2 to 1.0. So the fastest rate at 250 °C moved over a hundredfold on 17 of 75 faces. Both searches share their potentials and their rules for sites, and can miss the same path. These are calculated steps on ideal slabs, and no forecast of whether or where a film grows, even where the methods agree. A rule that we built on such steps called 22 of 50 published cases of selective deposition rightly (44%), where always saying “no selectivity” gets 25."], "members": [{"member": "amorphous SiO₂ with 4.1 OH per nm²", "r²SCAN+rVV10": -0.55, "rev-vdW-DF2": -0.27, "optB88-vdW": -0.51, "HSE06-D3(BJ)": -0.58}, {"member": "amorphous TiO₂ with 4.1 OH per nm²", "r²SCAN+rVV10": -1.05, "rev-vdW-DF2": -0.84, "optB88-vdW": -1.08, "HSE06-D3(BJ)": -1.25}, {"member": "bare Ru(0001)", "r²SCAN+rVV10": -3.52, "rev-vdW-DF2": -2.97, "optB88-vdW": -3.05}, {"member": "bare TiN(100)", "r²SCAN+rVV10": -4.51, "rev-vdW-DF2": -3.97, "optB88-vdW": -4.17}], "agreement": {"margin": 0.1, "all methods": {"on_each_member's_sign": {"agree": 4, "disagree": 0}, "on_each_pair's_order": {"agree": 6, "disagree": 0}}, "rev-vdW-DF2 against r²SCAN+rVV10": {"on_each_member's_sign": {"agree": 4, "disagree": 0}, "on_each_pair's_order": {"agree": 6, "disagree": 0}, "mean_difference": 0.395, "mean_absolute_difference_as_percent_of_the_mean_size": 16.4, "mean_absolute_difference_in_changes_between_members_as_percent_of_their_mean_size": 8.9}, "optB88-vdW against r²SCAN+rVV10": {"on_each_member's_sign": {"agree": 4, "disagree": 0}, "on_each_pair's_order": {"agree": 6, "disagree": 0}, "mean_difference": 0.205, "mean_absolute_difference_as_percent_of_the_mean_size": 9.1, "mean_absolute_difference_in_changes_between_members_as_percent_of_their_mean_size": 12.5}, "HSE06-D3(BJ) against r²SCAN+rVV10": {"on_each_member's_sign": {"agree": 2, "disagree": 0}, "on_each_pair's_order": {"agree": 1, "disagree": 0}, "mean_difference": -0.115, "mean_absolute_difference_as_percent_of_the_mean_size": 14.4, "mean_absolute_difference_in_changes_between_members_as_percent_of_their_mean_size": 34.0}}}, {"quantity": "the energy of the fastest reaction's top on the layer with one molecule missing, from the reactants, in eV", "methods_and_checks": ["Plane-wave PAW DFT on slabs in the DFT code. Learned potentials proposed the structures, r²SCAN+rVV10 converged them, and any other method is a single point on those. Energies have no zero-point terms. Each member has the fastest of its searched reactions, by transition-state theory at 250 °C and 10 Pa, so the sort can change along the series. A product can fall back until its by-product leaves, or until a further step uses it up, which is assumed to take a second. An H atom that splits off an arriving molecule on a metal is assumed not to return. The layer is one packing in a small periodic cell, on an ideal slab, and a missing molecule repeats in every cell. A real layer has a range of gaps, and boundaries and dirt, and can spread aside to make room. A co-reactant can also change it, as by hydrolysing a silane's remaining ligands. So these numbers don't say whether a real film grows. No barrier in a layer has been checked against a measurement. Forty cases on layers were searched again, from another seed and with twice the effort. In r²SCAN+rVV10, 76 bound states moved by 0.06 eV on average (5% of the binding), and three were lower by 0.2 to 0.9 eV. 126 reactions' tops moved by 0.15 eV (13% of their mean distance from the gas's level): 12 were lower by 0.2 to 1.3 eV, and 14 higher by 0.2 to 1.0. So the fastest rate at 250 °C moved over a hundredfold on 17 of 75 faces. Both searches share their potentials and their rules for sites, and can miss the same path. These are calculated steps on ideal slabs, and no forecast of whether or where a film grows, even where the methods agree. A rule that we built on such steps called 22 of 50 published cases of selective deposition rightly (44%), where always saying “no selectivity” gets 25."], "members": [{"member": "amorphous SiO₂ with 4.1 OH per nm²", "note": "O–H* + TiCl₄ → O–TiCl₃* + HCl.", "r²SCAN+rVV10": -0.03, "rev-vdW-DF2": 0.2, "optB88-vdW": -0.03, "HSE06-D3(BJ)": -0.01}, {"member": "amorphous TiO₂ with 4.1 OH per nm²", "note": "O–H* + TiCl₄ → O–TiCl₃* + HCl. Somewhere on its path other bonds changed too, or an inhibitor was pushed up.", "r²SCAN+rVV10": -0.47, "rev-vdW-DF2": -0.36, "optB88-vdW": -0.58, "HSE06-D3(BJ)": -0.75}, {"member": "bare Ru(0001)", "note": "TiCl₄ → TiCl₃* + Cl*.", "r²SCAN+rVV10": -3.4, "rev-vdW-DF2": -2.84, "optB88-vdW": -2.9}, {"member": "bare TiN(100)", "note": "TiCl₄ → TiCl₃* + Cl*.", "r²SCAN+rVV10": -3.33, "rev-vdW-DF2": -2.78, "optB88-vdW": -3.01}], "agreement": {"margin": 0.1, "all methods": {"on_each_member's_sign": {"agree": 3, "disagree": 0, "too_close_to_tell": 1}, "on_each_pair's_order": {"agree": 5, "disagree": 0, "too_close_to_tell": 1}}, "rev-vdW-DF2 against r²SCAN+rVV10": {"on_each_member's_sign": {"agree": 3, "disagree": 0, "too_close_to_tell": 1}, "on_each_pair's_order": {"agree": 5, "disagree": 0, "too_close_to_tell": 1}, "mean_difference": 0.363, "mean_absolute_difference_as_percent_of_the_mean_size": 20.1, "mean_absolute_difference_in_changes_between_members_as_percent_of_their_mean_size": 12.9}, "optB88-vdW against r²SCAN+rVV10": {"on_each_member's_sign": {"agree": 3, "disagree": 0, "too_close_to_tell": 1}, "on_each_pair's_order": {"agree": 5, "disagree": 0, "too_close_to_tell": 1}, "mean_difference": 0.178, "mean_absolute_difference_as_percent_of_the_mean_size": 12.9, "mean_absolute_difference_in_changes_between_members_as_percent_of_their_mean_size": 16.6}, "HSE06-D3(BJ) against r²SCAN+rVV10": {"on_each_member's_sign": {"agree": 1, "disagree": 0, "too_close_to_tell": 1}, "on_each_pair's_order": {"agree": 1, "disagree": 0}, "mean_difference": -0.13, "mean_absolute_difference_as_percent_of_the_mean_size": 60.0, "mean_absolute_difference_in_changes_between_members_as_percent_of_their_mean_size": 68.2}}}]}